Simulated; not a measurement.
{"film": "amorphous In–Si oxide (In:Si = 14:1)", "defect": "one H in an oxygen vacancy", "series": "Single H atoms in oxygen vacancies in amorphous In–Si oxide (In:Si = 14:1), from site to site", "method": "Plane-wave PAW DFT in our DFT code, at the one k-point (¼, ¼, ¼) and at the film's own fixed lattice. r²SCAN found the structures, with the middle of a smooth cutoff at 330 eV in the searches and then at 540 eV. HSE06, DD-PBE0 and HISS are single points at those structures, at 510 eV. DD-PBE0 has 1/ε∞ = 0.252 of exact exchange, by the film's calculated ε∞, and HISS is a double range-separated hybrid. An even number of electrons was relaxed without spin, and then tested for a lower magnetic state in r²SCAN, but in the hybrids only at saddles with a narrow gap. \"HSE06, relaxed\" is no single point, but has each structure converged again in HSE06. At each charge DFT relaxed starting structures about the site, and for a full shell that stayed there a learned potential proposed more. The lowest form at the site was taken, which needn't be the lowest in the cell. Where hops were searched, it then settled, step by step, into any lower minimum that it reaches with its electrons kept, either over less than 0.2 eV or, if that minimum is no hop away, by a way no higher than its lowest hop. Values are for the settled form unless they say otherwise. Only forms with the H on metal were searched, and a hydroxyl beside trapped electrons may lie lower, as one did by 1.1 eV in r²SCAN in a cell of amorphous SnO₂. Further electrons count as the defect's if a metal within 4.2 Å of the H has a good share of them, so their trap may be a new bond beside it. Some starts at −1 moved metals, an O or the H by 1 to 3 Å to make room for one, and how fast such a form arises is unknown. The learned potential followed up only the first round of those starts, and only where that gave a new or lower form. A hop moves an O or H by over 1.5 Å to another site, or changes what an H is bonded to. It keeps any trapped electrons at every minimum and saddle on its way, and in r²SCAN has a barrier back of at least 0.15 eV. Its barrier is r²SCAN's highest saddle over the start, with no zero-point energy or correction for images. Where it has several, those within 0.1 eV of that one were tested too, and some lower ones, as where its prefactor is large. Its rate adds the waiting time over any of them that lengthens the wait by a quarter or more in some method. An untested one may still be the slowest. A rate is along that one way, and counts no time in any minimum but the start. A hop's end may fall further. A single hop may be undone, so these aren't the activation energies of diffusion. Climbing-image nudged elastic bands (NEBs) ran towards the likeliest neighbouring minima. A saddle was sought at each hump, and any that converged was relaxed down both sides, until saddles, or NEBs with no hump, joined the two ends, or a few rounds had run. The lowest hops found are given, with each sort of end in turn. Rates are from harmonic transition-state theory with quantum modes and no thermal expansion, times Skodje and Truhlar's tunnelling factor for a parabolic barrier. A prefactor is one saddle's rate divided by exp(−barrier/kT), so it includes the zero-point energy, which the barrier leaves out. Every method's rate has r²SCAN's prefactor, in which any other mode within 15 cm⁻¹ of zero counts as 15. The modes are the whole cell's, at the lower cutoff. Structures and charges are r²SCAN's. A metal counts as bonded to O and to H within 2.65 and 2.45 Å for In and 2.15 and 1.95 Å for Si. A bond to O is broken or made if it passes that by 0.15 Å on both sides. Coordinates are in Å from the O, the vacant site, the H or the middle of two H.", "film's_making": "The film is modelled by 6 cubic and periodic cells of 152 atoms, with no surface and no hydrogen of their own. They're fully oxidised (In at +3, Si at +4), so no cation dopes them, and they have no carriers. A learned potential cooled each from a melt, at 30 K/ps from 1,900 to 700 K, at no pressure. Its cations began mixed at random, and cells so small can't show whether they would separate. 1 more of this film's cells was dropped for beginning to crystallise. r²SCAN relaxed the cells to zero pressure, though a cube keeps a shear stress, mostly of 1 to 2 GPa, and aged them: it put a vacancy (neutral, and +2) or a proton at each O, or a hydride beside each metal atom, relaxed, undid that and relaxed again, and kept forms that were over 0.04 eV lower with no O–O or metal–metal bond. A wider search can still find lower ones. A sputtered or ALD film isn't made so, and its structure may differ.", "known_errors": "A random sample of defects was repeated, across some tens of amorphous oxides of In or Sn with various other cations. At the same structures, 55 r²SCAN barriers differed in VASP by 0.04 eV (root mean square; 5% of their mean). Against the RPA at the same structures, 227 barriers differed by 14% of their mean in r²SCAN, 8% in HSE06, 7% in DD-PBE0 and 18% in HISS (root mean squares). On average r²SCAN's were 7% lower, and HISS's 7% higher. The following tests are of the same methods in amorphous In–Ga–Zn oxides, and not in this film. At 34 sites r²SCAN's search was repeated with twice the effort and another seed. Of their 50 lowest barriers, 37 stayed within 0.05 eV. The rest moved by a median of 24%, and three several-fold, mostly as the defect began in another form. At the full cutoff and with opposite finite differences, 12 hops' r²SCAN prefactors moved by 0.08 of a decade (root mean square; 20%), but the harmonic approximation itself wasn't tested. Converged again in cells eight times as large, in r²SCAN at the lower cutoff, 61 barriers moved by 0.10 eV (root mean square; 12% of their mean), and most where the defect rearranges the film widely. Nine more had saddles whose filled level lay over r²SCAN's conduction edge or within 0.3 eV of it, and at least four of those ionised. Even with their electrons kept at the defect, the nine fell by 25% on average (17% in HSE06 at those structures), and two by over 75%.", "lab_check": "Nothing that this method gives for defects in this film has been checked against measurements. Against six measured amorphous oxides with Sn or Mg, HSE06's gaps were on average 31% too narrow, and HISS's and DD-PBE0's 12 and 15% off (root mean squares). What follows is of the same method in oxides of In, Ga and Zn alone. We found no measured barrier or rate that is known to be this defect's, so these values are unchecked. Models of films' anneals and transistors' drift that were built on like calculations have missed their tests against measurements.", "cell": {"atoms": "In56 Si4 O92", "side_Å": 12.67, "film's_density_g/cm³": 6.66}, "site": "cell 5, site 80 (In4), an O that was chosen at random, apart from its cell's others", "charges": [{"charge": "+1", "start": {"vacant_O_site_in_the_perfect_film": {"its_metals_(and_how_many_O_each_has)": "In at 2.08 Å (5 O), In at 2.16 Å (6 O), In at 2.21 Å (5 O), In at 2.31 Å (6 O)", "Bader_charge_e": -1.29, "electron's_potential_energy_over_the_mean_at_O_eV": -0.11}, "hydrogen_is": "H on metal", "hydrogen": [{"nearest_O_Å": 2.614, "its_metals": "In at 1.84 Å (4 O), In at 2.08 Å (5 O)", "Bader_charge_e": -0.47}]}, "search": "36 relaxations at neighbouring places, 31 NEBs and 37 saddles", "hops": [{"hop": "from H on metal to a hydroxyl", "saddles_on_the_way": 1, "H_moves_Å": [1.4], "film's_change": {"furthest_move": "In by 0.84 Å", "move_over_0.5_Å": "1 In and 1 O", "bonds_broken": "2 In–O", "bonds_made": "2 In–O"}, "saddle": {"its_unstable_mode_moves_most": "H", "hydrogen": [{"nearest_O_Å": 1.383, "next_O_Å": 2.89, "between_those_O_Å": 2.71, "nearest_O's_metals": "In at 2.08 Å (5 O), In at 2.17 Å (5 O), In at 2.30 Å (5 O)", "its_metals": "In at 1.99 Å (4 O), In at 2.26 Å (5 O), In at 2.28 Å (5 O)", "Bader_charge_e": -0.04}], "atoms_within_3.5_Å_of_the_moving_H_xyz": "H 0.00 0.00 0.00; O 0.05 1.09 0.85; In 0.12 -1.93 -0.47; In -1.92 0.47 1.08; In 2.12 0.08 0.84; O 2.34 1.62 -0.50; In -0.09 1.24 -2.68; O 2.40 -1.84 -0.07; O -1.62 -1.23 2.26; In 0.86 2.99 0.18; O 1.59 -1.01 2.53; O -3.22 -0.53 -0.29; O -0.55 2.94 -1.39; O 1.67 0.27 -2.89; O -0.34 -2.43 -2.41; O -2.13 0.61 -2.67", "imaginary_wavenumber_cm⁻¹": 1214}, "end": {"hydrogen_is": "a hydroxyl", "hydrogen": [{"nearest_O_Å": 0.978, "next_O_Å": 2.33, "between_those_O_Å": 2.67, "nearest_O's_metals": "In at 2.15 Å (5 O), In at 2.26 Å (6 O), In at 2.45 Å (5 O)", "Bader_charge_e": 0.48}], "trapped_electrons": {"of_the_highest_filled_level": "In with 4 O has 23% (and gains 0.75 e)"}}, "end_over_the_start_eV": {"r²SCAN": 0.39, "HSE06": 0.28, "DD-PBE0": 0.31, "HISS": 0.48, "HSE06, relaxed": 0.3}, "barrier_eV": {"r²SCAN": 0.97, "HSE06": 0.93, "DD-PBE0": 0.95, "HISS": 1.09, "HSE06, relaxed": 0.96}, "barrier's_range_across_methods": {"eV": 0.16, "percent_of_their_mean": 17}, "zero-point_change_eV": -0.06, "rates": {"100 °C": {"prefactor_THz": 180.0, "log10_of_the_rate_per_second": {"r²SCAN": 1.1, "HSE06": 1.7, "DD-PBE0": 1.4, "HISS": -0.5, "HSE06, relaxed": 1.3}, "range_in_decades": 2.2, "H's_rate_over_D's": 3.3}, "250 °C": {"prefactor_THz": 73.0, "log10_of_the_rate_per_second": {"r²SCAN": 4.5, "HSE06": 4.9, "DD-PBE0": 4.7, "HISS": 3.3, "HSE06, relaxed": 4.6}, "range_in_decades": 1.6, "H's_rate_over_D's": 2.1}, "400 °C": {"prefactor_THz": 52.0, "log10_of_the_rate_per_second": {"r²SCAN": 6.4, "HSE06": 6.7, "DD-PBE0": 6.6, "HISS": 5.5, "HSE06, relaxed": 6.5}, "range_in_decades": 1.2, "H's_rate_over_D's": 1.7}}, "notes": ["At the end, in r²SCAN, the highest filled level lies over the conduction edge or within 0.3 eV of it, so in a larger cell the band may take its electrons."]}, {"hop": "from H on metal to a hydroxyl", "saddles_on_the_way": 1, "H_moves_Å": [2.72], "film's_change": {"furthest_move": "O by 0.75 Å", "move_over_0.5_Å": "1 O", "bonds_broken": "1 In–O", "bonds_made": "1 In–O"}, "saddle": {"its_unstable_mode_moves_most": "H", "hydrogen": [{"nearest_O_Å": 1.376, "next_O_Å": 2.67, "between_those_O_Å": 3.26, "nearest_O's_metals": "In at 2.13 Å (5 O), In at 2.19 Å (5 O), In at 2.22 Å (5 O)", "its_metals": "In at 1.91 Å (4 O), In at 2.06 Å (5 O)", "Bader_charge_e": -0.02}], "atoms_within_3.5_Å_of_the_moving_H_xyz": "H 0.00 0.00 0.00; O -0.78 -0.04 1.13; In 0.84 -0.89 -1.47; In -1.12 1.72 -0.18; In 0.70 -1.49 1.84; O 1.20 -2.39 0.05; O 0.73 2.61 0.33; O 2.30 0.16 1.54; O -1.42 -1.96 -1.49; O -2.48 0.62 -1.39; In 2.62 1.33 -0.14; O 3.01 -0.59 -1.12; Si -2.75 -0.97 -1.48; In -1.56 0.79 2.93", "imaginary_wavenumber_cm⁻¹": 1215}, "end": {"hydrogen_is": "a hydroxyl", "hydrogen": [{"nearest_O_Å": 0.98, "next_O_Å": 2.06, "between_those_O_Å": 2.89, "nearest_O's_metals": "In at 2.13 Å (5 O), In at 2.21 Å (5 O), In at 2.54 Å (6 O)", "Bader_charge_e": 0.58}], "trapped_electrons": {"of_the_highest_filled_level": "In with 4 O has 26% (and gains 0.75 e), In with 6 O has 9% (and gains 0.24 e)", "closest_of_those_metals": "In–In at 3.14 Å, against 3.62 in the perfect film"}}, "end_over_the_start_eV": {"r²SCAN": 0.05, "HSE06": -0.03, "DD-PBE0": -0.01, "HISS": 0.18, "HSE06, relaxed": -0.04}, "barrier_eV": {"r²SCAN": 1.36, "HSE06": 1.39, "DD-PBE0": 1.41, "HISS": 1.62, "HSE06, relaxed": 1.38}, "barrier's_range_across_methods": {"eV": 0.27, "percent_of_their_mean": 19}, "zero-point_change_eV": -0.07, "rates": {"100 °C": {"prefactor_THz": 500.0, "log10_of_the_rate_per_second": {"r²SCAN": -3.6, "HSE06": -4.0, "DD-PBE0": -4.3, "HISS": -7.2, "HSE06, relaxed": -4.0}, "range_in_decades": 3.6, "H's_rate_over_D's": 3.1}, "250 °C": {"prefactor_THz": 200.0, "log10_of_the_rate_per_second": {"r²SCAN": 1.2, "HSE06": 0.9, "DD-PBE0": 0.8, "HISS": -1.4, "HSE06, relaxed": 1.0}, "range_in_decades": 2.6, "H's_rate_over_D's": 2.0}, "400 °C": {"prefactor_THz": 140.0, "log10_of_the_rate_per_second": {"r²SCAN": 4.0, "HSE06": 3.8, "DD-PBE0": 3.6, "HISS": 2.0, "HSE06, relaxed": 3.8}, "range_in_decades": 2.0, "H's_rate_over_D's": 1.7}}}, {"hop": "H moves among the metals", "saddles_on_the_way": 1, "H_moves_Å": [2.24], "film's_change": {"furthest_move": "O by 2.25 Å", "move_over_0.5_Å": "3 O and 2 In", "bonds_broken": "5 In–O", "bonds_made": "4 In–O"}, "saddle": {"its_unstable_mode_moves_most": "O", "hydrogen": [{"nearest_O_Å": 2.416, "its_metals": "In at 1.76 Å (3 O), In at 2.02 Å (5 O)", "Bader_charge_e": -0.34}], "moving_O's_metals": "In at 2.04 Å (5 O), In at 2.34 Å (5 O), In at 2.36 Å (5 O), In at 2.60 Å (6 O)", "atoms_within_3.5_Å_of_the_moving_O_xyz": "O 0.00 0.00 0.00; In -1.76 -0.14 1.03; In 2.12 -0.73 0.64; In -0.01 0.53 -2.30; H 1.39 -1.83 -0.89; In 1.05 2.37 0.17; O 2.48 0.97 -0.44; O -0.44 2.41 -1.31; In 0.02 -2.83 -0.44; O -1.46 -1.87 2.21; O -2.00 -0.10 -2.64; O 1.57 -1.55 2.48; O -3.11 -1.17 -0.28; O -3.04 1.41 0.21; O 1.77 -0.32 -2.87", "imaginary_wavenumber_cm⁻¹": 141}, "end": {"hydrogen_is": "H on metal", "hydrogen": [{"nearest_O_Å": 2.374, "its_metals": "In at 1.90 Å (4 O), In at 1.94 Å (5 O)", "Bader_charge_e": -0.42}]}, "end_over_the_start_eV": {"r²SCAN": 1.13, "HSE06": 1.07, "DD-PBE0": 1.07, "HISS": 1.07, "HSE06, relaxed": 1.09}, "barrier_eV": {"r²SCAN": 1.54, "HSE06": 1.5, "DD-PBE0": 1.5, "HISS": 1.56, "HSE06, relaxed": 1.54}, "barrier's_range_across_methods": {"eV": 0.06, "percent_of_their_mean": 4}, "zero-point_change_eV": 0.01, "rates": {"100 °C": {"prefactor_THz": 14.0, "log10_of_the_rate_per_second": {"r²SCAN": -7.7, "HSE06": -7.1, "DD-PBE0": -7.2, "HISS": -7.9, "HSE06, relaxed": -7.6}, "range_in_decades": 0.8, "H's_rate_over_D's": 0.9}, "250 °C": {"prefactor_THz": 18.0, "log10_of_the_rate_per_second": {"r²SCAN": -1.6, "HSE06": -1.2, "DD-PBE0": -1.2, "HISS": -1.8, "HSE06, relaxed": -1.6}, "range_in_decades": 0.6, "H's_rate_over_D's": 0.9}, "400 °C": {"prefactor_THz": 19.0, "log10_of_the_rate_per_second": {"r²SCAN": 1.7, "HSE06": 2.0, "DD-PBE0": 2.0, "HISS": 1.6, "HSE06, relaxed": 1.8}, "range_in_decades": 0.4, "H's_rate_over_D's": 0.9}}}]}], "note_on_the_runs": "A run of rough relaxations has up to four, with the time of all and the steps of the longest.", "run_times": ["rough r²SCAN relaxations of a search, in our DFT code, 9 runs (152 atoms): 421 to 2,133 s each on 4 vCPUs (AMD EPYC, Intel Xeon).", "rough r²SCAN bands, with their saddles and descents, in our DFT code, 31 runs (152 atoms): 144 to 4,709 s each on 4 vCPUs (AMD EPYC, Intel Xeon).", "r²SCAN saddle search and single point, in our DFT code, 3 runs (152 atoms): 178 to 593 s each on 8 vCPUs (AMD EPYC, Intel Xeon).", "single points in HSE06, DD-PBE0, HISS, with the search for lower states, in our DFT code (152 atoms): 1,257 s on 32 vCPUs (AMD EPYC).", "HSE06 saddle search and single point, in our DFT code, 3 runs (152 atoms): 725 to 827 s each on 16 vCPUs (AMD EPYC).", "r²SCAN relaxation and single point, in our DFT code, 3 runs (152 atoms): 223 to 477 s each on 8 vCPUs (AMD EPYC, Intel Xeon).", "single points in HSE06, DD-PBE0, HISS, with the search for lower states, in our DFT code, 5 runs (152 atoms): 586 to 1,382 s each on 16 vCPUs (AMD EPYC, Intel Xeon).", "HSE06 relaxation and single point, in our DFT code, 3 runs (152 atoms): 594 to 1,261 s each on 16 vCPUs (AMD EPYC, Intel Xeon).", "the whole cell's rough r²SCAN force constants, by finite differences, in our DFT code, 4 runs (152 atoms): 140 to 158 s each on one H100."]}